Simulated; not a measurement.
{"material": "amorphous La₄₀Si₃₆Al₂₄ oxide", "family": "silicate, aluminate and oxynitride glasses", "design": {"Al": 24, "Mg": 0, "Sr": 0, "La": 40, "Y": 0, "Sc": 0, "Ta": 0, "Ti": 0, "nitrogen": 0}, "nominal_atomic_percent": {"La": 14.93, "Si": 13.43, "Al": 8.96, "O": 62.69}, "method": "One small cell of this glass, which a learned potential quenched from the melt. r²SCAN in the DFT code relaxed the atoms without spin, in a cell whose volume the potential had set, and HSE06 was run on the result. A gap lies between a cell's highest filled and lowest empty levels at Γ, so tail and defect states count. The formation energy is from the elements' crystals and O₂ and N₂ molecules, with no correction. The quench is many orders of magnitude faster than any real melt's, and the glass has no hydrogen or pores, so a deposited film may be denser or lighter. This composition may crystallise or unmix when it is really melted.", "check_against_measurements": "None of these values has been checked against measurements.", "atoms_in_the_cell": {"Al": 7, "La": 13, "O": 52, "Si": 11}, "shows_crystalline_order": false, "formation_energy_ev_per_atom": -3.336, "r2scan_gap_ev": 4.205, "hse06_gap_ev": 5.291, "relaxation": {"converged": true, "steps": 10, "energy_change_ev": -0.107, "largest_force_left_ev_per_angstrom": 0.012}, "structure_from_the_learned_potential": {"cubic_cell_side_angstrom": 10.637, "positions_angstrom": {"Al": [[8.547, 4.313, 3.527], [7.567, 1.132, 8.29], [8.729, 3.964, 8.869], [0.4, 0.192, 0.387], [3.963, 6.353, 0.572], [5.265, 4.611, 2.392], [9.226, 2.411, 6.137]], "La": [[6.982, 7.801, 2.821], [2.851, 5.291, 8.117], [2.841, 5.938, 4.162], [7.427, 6.936, 8.514], [6.307, 1.12, 1.317], [0.427, 7.543, 10.233], [4.728, 9.699, 9.148], [1.379, 4.109, 1.152], [1.955, 2.635, 5.249], [10.151, 5.973, 6.147], [0.897, 9.589, 3.837], [6.043, 3.737, 5.56], [4.246, 9.77, 5.196]], "O": [[6.858, 4.049, 3.233], [7.695, 1.639, 5.374], [7.274, 9.494, 1.229], [1.894, 3.454, 9.032], [7.167, 9.235, 9.288], [0.174, 6.114, 1.495], [4.949, 5.68, 9.829], [1.626, 3.887, 3.385], [0.232, 0.987, 1.997], [8.638, 7.54, 10.504], [2.519, 0.441, 4.624], [0.558, 6.914, 4.045], [0.798, 1.133, 9.649], [10.065, 3.297, 9.748], [1.27, 7.448, 7.873], [8.17, 2.759, 7.671], [3.901, 1.151, 9.115], [0.141, 2.432, 7.219], [3.447, 5.183, 1.81], [9.76, 8.388, 2.506], [7.328, 4.583, 9.743], [4.277, 10.528, 1.074], [5.62, 6.313, 1.817], [8.97, 3.993, 5.244], [2.96, 9.571, 7.55], [1.669, 9.593, 0.743], [5.309, 7.579, 4.622], [4.05, 2.527, 6.618], [2.353, 8.231, 5.474], [4.335, 5.756, 6.278], [9.667, 9.851, 10.515], [1.617, 4.972, 6.111], [9.561, 3.288, 2.5], [0.387, 9.564, 6.464], [5.466, 8.034, 7.24], [5.5, 3.576, 0.831], [10.316, 1.678, 4.585], [8.966, 8.087, 7.035], [6.875, 5.986, 6.227], [7.209, 1.265, 9.997], [8.858, 9.873, 5.028], [6.385, 10.292, 3.991], [8.82, 6.053, 3.323], [9.305, 5.481, 8.199], [8.418, 0.927, 2.975], [5.225, 3.419, 8.692], [3.835, 8.127, 0.394], [5.926, 0.969, 7.562], [4.484, 4.162, 3.975], [3.039, 8.881, 2.89], [8.814, 0.168, 7.472], [2.274, 6.08, 10.303]], "Si": [[4.684, 1.988, 8.024], [5.504, 6.876, 6.089], [7.782, 0.348, 4.409], [3.218, 9.331, 1.348], [9.356, 9.577, 6.609], [8.192, 9.136, 10.572], [10.164, 6.855, 2.785], [1.765, 8.693, 6.929], [0.58, 2.515, 8.844], [9.852, 1.783, 3.007], [5.766, 4.257, 10.005]]}}, "structure_relaxed_by_dft": {"cubic_cell_side_angstrom": 10.637, "positions_angstrom": {"Al": [[8.554, 4.286, 3.526], [7.555, 1.12, 8.3], [8.714, 3.954, 8.884], [0.415, 0.21, 0.356], [3.937, 6.344, 0.565], [5.275, 4.608, 2.4], [9.212, 2.397, 6.153]], "La": [[7.0, 7.808, 2.812], [2.846, 5.323, 8.103], [2.847, 5.956, 4.185], [7.405, 6.932, 8.535], [6.333, 1.139, 1.335], [0.428, 7.559, 10.276], [4.717, 9.712, 9.149], [1.409, 4.102, 1.185], [1.937, 2.632, 5.261], [10.121, 5.984, 6.133], [0.917, 9.578, 3.841], [6.027, 3.75, 5.569], [4.253, 9.812, 5.229]], "O": [[6.864, 4.031, 3.246], [7.713, 1.629, 5.365], [7.272, 9.499, 1.209], [1.888, 3.454, 8.93], [7.183, 9.255, 9.269], [0.187, 6.101, 1.529], [4.937, 5.664, 9.847], [1.616, 3.933, 3.403], [0.257, 1.023, 1.954], [8.643, 7.559, 10.494], [2.542, 0.444, 4.58], [0.561, 6.965, 4.05], [0.839, 1.13, 9.611], [10.066, 3.265, 9.721], [1.269, 7.483, 7.884], [8.144, 2.752, 7.678], [3.903, 1.158, 9.156], [0.124, 2.415, 7.191], [3.468, 5.194, 1.825], [9.721, 8.36, 2.477], [7.313, 4.584, 9.748], [4.288, 10.522, 1.096], [5.663, 6.308, 1.832], [8.988, 3.974, 5.243], [2.935, 9.617, 7.55], [1.679, 9.598, 0.751], [5.334, 7.624, 4.645], [4.042, 2.505, 6.635], [2.364, 8.251, 5.49], [4.343, 5.753, 6.235], [9.673, 9.867, 10.512], [1.602, 5.007, 6.104], [9.553, 3.267, 2.489], [0.37, 9.567, 6.434], [5.428, 7.997, 7.284], [5.49, 3.562, 0.843], [10.352, 1.634, 4.545], [8.956, 8.075, 7.039], [6.879, 6.004, 6.222], [7.229, 1.291, 10.017], [8.802, 9.831, 5.037], [6.37, 10.358, 3.956], [8.838, 6.036, 3.358], [9.285, 5.463, 8.188], [8.445, 0.894, 2.961], [5.228, 3.409, 8.701], [3.844, 8.122, 0.38], [5.906, 0.95, 7.594], [4.482, 4.124, 3.974], [3.034, 8.816, 2.876], [8.817, 0.175, 7.472], [2.259, 6.065, 10.319]], "Si": [[4.67, 1.986, 8.047], [5.507, 6.888, 6.091], [7.787, 0.345, 4.396], [3.238, 9.317, 1.351], [9.341, 9.568, 6.611], [8.2, 9.149, 10.554], [10.162, 6.853, 2.804], [1.755, 8.715, 6.936], [0.58, 2.508, 8.808], [9.866, 1.766, 2.982], [5.758, 4.243, 10.019]]}}, "run_times": ["a learned potential's quench at 7 K/ps in LAMMPS, 4 melts to a run, 4 runs (402 atoms): 3,388 to 3,438 s each on 4 vCPUs (AMD EPYC).", "a learned potential's quench of 6 small cells in LAMMPS (78 atoms): 215 s on 4 vCPUs (AMD EPYC).", "r²SCAN relaxation, 6 runs (78 to 83 atoms): 33 to 167 s each on 16 vCPUs (AMD EPYC, Intel Xeon).", "r²SCAN single point, 6 runs (78 to 83 atoms): 6 to 22 s each on 16 vCPUs (AMD EPYC, Intel Xeon).", "HSE06 single point, 6 runs (78 to 83 atoms): 22 to 54 s each on 16 vCPUs (AMD EPYC, Intel Xeon)."]}